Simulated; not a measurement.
{"series": "Adsorption of ethyl compounds, EtX, on β-Si₃N₄(0001) with 6.0 OH and 6.0 NH per nm², beyond DFT", "what_changes": "the head group X", "about": "These values are gathered from the members' own records, and the series may have further members that aren't given here. A pair of members is compared in the methods that have both. The methods disagree on it if two put it in opposite orders, each by more than any stated margin, and it's otherwise too close to tell if one is within that margin. Signs are counted likewise. A percentage is null where the mean size is within the margin. Agreement between methods doesn't show that they're right.", "quantities": [{"quantity": "adsorption energy, in eV", "methods_and_checks": ["Plane-wave PAW DFT, with one adsorbate in a periodic slab's cell. A learned potential proposed the poses, r²SCAN+rVV10 relaxed the best, and the other functionals took its lowest structure, which they relaxed again on metals and left as it was elsewhere, so another form may be lower in them. Each value is for the lowest structure found in which the adsorbate stays whole, counted from the clean slab and the free adsorbate, and is negative for binding. A member that reacted in every start, or in effect in its lowest structure, is missing. Reactions weren't searched for and no barrier was calculated, so a member with no remark on a lower product may be only metastable too. Members can also differ in their cell, as each one's coverage shows, and unlike surfaces in their slab's thickness and in how fully they're ended. The methods beyond DFT are single points on r²SCAN+rVV10's structures. The RPA takes the whole slab and PBEsol's orbitals, and rSE adds renormalised single excitations. A CCSD(T)-corrected value is RPA+rSE's on the slab, or failing that r²SCAN+rVV10's, plus CCSD(T)'s difference from it on a capped cluster."], "members": [{"member": "EtOH", "note": "0.7 per nm²; hydrogen-bonded; counted from a metastable form of the clean slab; in r²SCAN+rVV10 its class is unchecked against measurements; in CCSD(T) its class is unchecked against measurements", "CCSD(T)-corrected": -0.7, "RPA+rSE": -0.74, "RPA": -0.63, "r²SCAN+rVV10": -0.79, "rev-vdW-DF2": -0.73, "RPBE-D3": -0.66, "HSE06-D3": -0.75, "ωB97M-V": -0.76}, {"member": "EtSH", "note": "0.7 per nm²; hydrogen-bonded; counted from a metastable form of the clean slab; in r²SCAN+rVV10 its class is unchecked against measurements; in CCSD(T) its class is unchecked against measurements", "CCSD(T)-corrected": -0.46, "RPA+rSE": -0.48, "RPA": -0.37, "r²SCAN+rVV10": -0.54, "rev-vdW-DF2": -0.46, "RPBE-D3": -0.48, "HSE06-D3": -0.55, "ωB97M-V": -0.56}], "agreement": {"margin": 0.05, "all methods": {"on_each_member's_sign": {"agree": 2, "disagree": 0}, "on_each_pair's_order": {"agree": 1, "disagree": 0}}, "RPA+rSE against CCSD(T)-corrected": {"on_each_member's_sign": {"agree": 2, "disagree": 0}, "on_each_pair's_order": {"agree": 1, "disagree": 0}, "mean_difference": -0.03, "mean_absolute_difference_as_percent_of_the_mean_size": 5.2, "mean_absolute_difference_in_changes_between_members_as_percent_of_their_mean_size": 8.3}, "RPA against CCSD(T)-corrected": {"on_each_member's_sign": {"agree": 2, "disagree": 0}, "on_each_pair's_order": {"agree": 1, "disagree": 0}, "mean_difference": 0.08, "mean_absolute_difference_as_percent_of_the_mean_size": 13.8, "mean_absolute_difference_in_changes_between_members_as_percent_of_their_mean_size": 8.3}, "r²SCAN+rVV10 against CCSD(T)-corrected": {"on_each_member's_sign": {"agree": 2, "disagree": 0}, "on_each_pair's_order": {"agree": 1, "disagree": 0}, "mean_difference": -0.085, "mean_absolute_difference_as_percent_of_the_mean_size": 14.7, "mean_absolute_difference_in_changes_between_members_as_percent_of_their_mean_size": 4.2}, "rev-vdW-DF2 against CCSD(T)-corrected": {"on_each_member's_sign": {"agree": 2, "disagree": 0}, "on_each_pair's_order": {"agree": 1, "disagree": 0}, "mean_difference": -0.015, "mean_absolute_difference_as_percent_of_the_mean_size": 2.6, "mean_absolute_difference_in_changes_between_members_as_percent_of_their_mean_size": 12.5}, "RPBE-D3 against CCSD(T)-corrected": {"on_each_member's_sign": {"agree": 2, "disagree": 0}, "on_each_pair's_order": {"agree": 1, "disagree": 0}, "mean_difference": 0.01, "mean_absolute_difference_as_percent_of_the_mean_size": 5.2, "mean_absolute_difference_in_changes_between_members_as_percent_of_their_mean_size": 25.0}, "HSE06-D3 against CCSD(T)-corrected": {"on_each_member's_sign": {"agree": 2, "disagree": 0}, "on_each_pair's_order": {"agree": 1, "disagree": 0}, "mean_difference": -0.07, "mean_absolute_difference_as_percent_of_the_mean_size": 12.1, "mean_absolute_difference_in_changes_between_members_as_percent_of_their_mean_size": 16.7}, "ωB97M-V against CCSD(T)-corrected": {"on_each_member's_sign": {"agree": 2, "disagree": 0}, "on_each_pair's_order": {"agree": 1, "disagree": 0}, "mean_difference": -0.08, "mean_absolute_difference_as_percent_of_the_mean_size": 13.8, "mean_absolute_difference_in_changes_between_members_as_percent_of_their_mean_size": 16.7}}}]}